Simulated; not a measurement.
{"material": "Pm-3m RuAl(110) on R-3m LaSb₅O₁₂(10-14)", "family": "metals on semiconductors and insulators", "design": {"substrate": "LaSb5O12", "film": "RuAl", "fit": 1}, "method": "One abrupt interface between two stoichiometric slabs in vacuum, at 0 K, with the film strained to the substrate. Indices are on the axes of each space group's standard setting. Each crystal was relaxed beforehand in r²SCAN+rVV10 in VASP. The learned potential PET-MAD ranked its faces and endings, and with D3 chose the arrangement, and but for magnetic metals and some other magnets set the film's thinning and inner displacements and each slab's far face, which DFT holds as they are. r²SCAN+rVV10 in our DFT code (PAW, 480 eV, dipole correction) relaxed up to 6 Å on each side of the interface, and the same atoms of each slab alone, for up to three pairs of endings. The values are those of the pair with the highest work of separation less the cost of its two cuts, which is the potential's less what the bare slabs gain in DFT. That pair's bare substrate is then looked up in a table, made once beforehand, of the slabs that this library's calculations relaxed for the same cut of that face. The lowest in the same cell and on the same k-mesh is taken, unless one on another mesh, or in a smaller cell that tiles this one, is clearly lower. Any with more paired anions is passed over. The table's slab is run as it stands, in this cell and on this k-mesh, and here it's 0.52 J/m² lower than the search's own. So the work of separation, the substrate's bare levels and the dipole are that slab's. The bare film is the search's own, and may not be its lowest. The field that carries the joined cell's band edges to the interface is still fitted with the search's own slab. Band edges are those of the unstrained bulk crystals in HSE06, plus any spin–orbit shift, lined up by the atoms' potentials in each slab's middle, and followed to the interface along any field there. The spin–orbit shifts of LaSb₅O₁₂ are from r²SCAN in VASP.", "check_against_measurements": {"summary": "The barriers were compared with published measurements on 249 pairs, whatever face was measured and with a pair's two barriers related by its measured gap, and were 0.45 eV off for electrons and 0.53 for holes (root mean square), with the largest misses on wide gaps. Their differences between two substrates under one metal beat predicting none, though for electrons only narrowly without the gaps of over 5 eV, but those between two metals on one substrate didn't: they were 0.44 eV off against 0.38, though 70% of those measured at 0.2 eV or more had the right sign. The works were compared with those of 62 pairs, mostly from liquid drops on ceramics or glass and then raised by 28% (the median by which the solid metals' calculated surface energies exceed their liquids' measured surface tensions), and were 0.76 J/m² too high on average, most of all on nitrides, SiC and diamond, and their differences were worse than predicting none (1.04 against 0.54 J/m²). The dipole is unchecked. Where two metals' barriers were calculated to differ by 0.65 eV or more, the measured difference was typically a third of that, so a ranking of metals is the calculation's, and may not hold in real contacts. The 25 electron barriers that were calculated at 0.6 eV or less, with 1.5 eV or more for holes, were 0.5 eV too low on average. About a fifth of the library was added after this comparison: most of its magnets, ordered alloys and semimetals, every crystal of over 24 atoms, and those with Pr, Nd or a noble gas. Eleven electron barriers with those metals, seven of them Cr's, were then 0.77 eV off, or 0.43 without Cr on BN, which was 2.2 eV too low. Three more were stopped unfinished.", "properties": {"electron barrier": {"bar": "missed, with an error in a change of substrate of 0.63 eV, against a bar of 0.40 and 1.31 for predicting no change", "least_change_taken_as_resolved": "0.65 eV"}, "hole barrier": {"bar": "missed, with an error in a change of substrate of 0.80 eV, against a bar of 0.40 and 1.71 for predicting no change", "least_change_taken_as_resolved": "0.8 eV"}}, "failed": {"a barrier's change between two metals on one substrate": "an error of 0.44 eV, against a bar of 0.40 and 0.38 for predicting no change", "work of separation": "an error in a change of 1.04 J/m², against a bar of 0.45 and 0.54 for predicting no change"}}, "known_limit": "Against measurements of liquid metals on crystals with a gap, this method's works of separation did worse than predicting no change. They are those of ideal, clean faces, and can be many times the measured ones, above all on diamond, SiC and nitrides.", "warnings": ["Nothing tests how far the two crystals would react in time, or whether this interface could be grown. Other faces, endings or oxygen contents can give very different values."], "caution": "Some of these results are doubtful; see the notes after them.", "substrate": {"formula": "LaSb5O12", "space_group": "R-3m", "lattice_lengths_A": [7.285, 7.285, 16.403], "face": "(10-14)", "cells_in_the_ending": 1, "outer_planes_before_relaxing": "O, Sb at 0.7 Å, SbO₃ at 1.2 Å, LaSbO₄ at 2.5 Å (the cut goes through a plane of O₃, and leaves it partly filled, with O)", "on_the_relaxed_bare_face": "each element's outermost atom lies at a depth of 0.0 Å for O, 0.6 Å for Sb and 2.1 Å for La", "hse06_gap_eV": 4.7, "r2scan_rvv10_gap_without_spin_orbit_coupling_eV": 3.91, "spin_orbit_coupling_included": true, "bare_ionisation_energy_eV": 8.49, "bare_electron_affinity_eV": 3.79}, "film": {"formula": "RuAl", "space_group": "Pm-3m", "lattice_lengths_A": [2.979, 2.979, 2.979], "face": "(110)", "cells_in_the_ending": 1, "outer_planes_before_relaxing": "RuAl, RuAl at 2.1 Å", "on_the_relaxed_bare_face": "each element's outermost atom lies at a depth of 0.0 Å for Ru and 0.0 Å for Al", "note": "The lattice lengths are the unstrained crystal's, and the bare levels the strained film's.", "bare_work_function_eV": 4.86}, "fit": "6 cells of RuAl(110) on 1 of LaSb₅O₁₂(10-14), with [1-12] along [1-210], in 73.1 Å² and 180 atoms; the film is strained by −0.1% and −2.8% in the plane and +1.1% along its normal", "values": {"electron_barrier_eV": 1.97, "hole_barrier_eV": 2.73, "work_of_separation_J_per_m2": 2.02, "shortest_distance_across_A": 1.74, "interface_dipole_eV": -0.91}, "standard_errors": {}, "definitions": {"electron_barrier_eV": "The substrate's conduction edge less the Fermi level.", "hole_barrier_eV": "The Fermi level less the substrate's valence edge.", "work_of_separation_J_per_m2": "The energy to part the interface into two relaxed slabs, with the film still strained.", "shortest_distance_across_A": "The shortest distance between an atom of the substrate and one of the film.", "interface_dipole_eV": "How far joining raises the film's levels against the substrate's, from where a common vacuum level puts them."}, "search": ["the learned potential PET-MAD, with D3's dispersion, relaxed 32 placings, and has a work of separation of 2.79 J/m² for this one, against its own bare slabs", "LaSb₅O₁₂ ends, before relaxing and in one cell of its face, in O, Sb at 0.7 Å, SbO₃ at 1.2 Å, LaSbO₄ at 2.5 Å (the cut goes through a plane of O₃, and leaves it partly filled, with O)", "RuAl ends, before relaxing and in one cell of its face, in RuAl, RuAl at 2.1 Å"], "other_endings": [], "bonding": "shortest distance across 1.74 Å (Al–O, the film's atom first); contacts within 1.17 times their covalent radii and 0.7 Å of both atoms' shortest: Al–O 5.5 per nm² at 1.74–1.83 Å, Ru–O 10.9 per nm² at 2.03–2.12 Å, Ru–Sb 4.1 per nm² at 2.52–2.62 Å, Al–Sb 1.4 per nm² at 3.04 Å", "structure": {"cell_A": [[7.285, 0.0, 0.0], [0.0, 10.033, 0.0], [0.0, 0.0, 48.0]], "symbols": "O Sb Sb O O O O O La Sb O O O O O O Sb Sb Sb Sb O O O O O O La Sb O O O O O O Sb Sb Sb Sb O O O O O O La Sb O O O O O O Sb Sb Sb Sb O O O O O O La Sb O O O O O O Sb Sb Sb Sb O O O O O O La Sb O O O O O O Sb Sb Sb Sb O O O O O O La Sb O O O O O Sb Sb O Ru Al Ru Al Ru Al Ru Al Ru Al Ru Al Ru Al Ru Al Ru Al Ru Al Ru Al Ru Al Ru Al Ru Al Ru Al Ru Al Ru Al Ru Al Ru Al Ru Al Ru Al Ru Al Ru Al Ru Al Ru Al Ru Al Ru Al Ru Al Ru Al Ru Al Ru Al Ru Al Ru Al Ru Al Ru Al Ru Al", "substrate_atoms": 108, "positions_from_the_learned_potential_A": [[6.77, 6.85, 7.23], [1.39, 6.34, 7.51], [0.01, 2.06, 8.2], [0.04, 0.13, 8.13], [1.69, 7.93, 8.56], [6.15, 7.58, 8.31], [1.46, 2.24, 9.5], [5.78, 2.18, 9.46], [3.76, 3.84, 9.71], [0.1, 8.7, 9.43], [5.61, 5.07, 9.5], [1.35, 5.14, 9.1], [3.63, 1.2, 10.46], [5.93, 9.45, 10.6], [1.36, 9.51, 10.73], [0.04, 7.25, 10.81], [7.19, 5.26, 10.61], [5.44, 1.25, 11.2], [1.82, 1.32, 11.23], [3.64, 7.37, 11.6], [3.58, 5.37, 11.6], [4.99, 3.12, 11.78], [2.27, 3.16, 11.79], [7.26, 1.45, 11.95], [5.09, 7.43, 12.93], [2.22, 7.48, 12.96], [0.01, 8.92, 12.91], [3.64, 3.92, 12.98], [2.19, 0.46, 12.99], [5.05, 0.38, 12.93], [0.0, 6.42, 13.93], [2.27, 4.72, 14.14], [5.01, 4.72, 14.14], [3.64, 2.5, 14.34], [3.64, 0.52, 14.34], [1.82, 6.57, 14.68], [5.46, 6.57, 14.68], [0.0, 2.58, 15.02], [0.0, 0.6, 15.02], [1.37, 8.41, 15.23], [5.91, 8.41, 15.23], [3.64, 6.71, 15.43], [1.44, 2.69, 16.38], [5.85, 2.69, 16.38], [3.64, 4.2, 16.4], [-0.0, 9.21, 16.4], [5.85, 5.7, 16.42], [1.44, 5.7, 16.42], [3.64, 1.68, 17.37], [5.91, 10.01, 17.57], [1.37, 10.01, 17.57], [-0.0, 7.79, 17.78], [-0.0, 5.81, 17.78], [5.46, 1.82, 18.12], [1.82, 1.82, 18.12], [3.64, 7.87, 18.46], [3.64, 5.89, 18.46], [5.01, 3.67, 18.66], [2.27, 3.67, 18.66], [0.0, 1.97, 18.87], [5.08, 7.98, 19.82], [2.2, 7.98, 19.82], [-0.0, 9.49, 19.84], [3.64, 4.47, 19.84], [2.2, 0.96, 19.86], [5.08, 0.96, 19.86], [-0.0, 6.97, 20.81], [2.27, 5.27, 21.01], [5.01, 5.27, 21.01], [3.64, 3.05, 21.22], [3.64, 1.07, 21.22], [1.82, 7.11, 21.56], [5.46, 7.11, 21.56], [-0.0, 3.13, 21.9], [0.0, 1.15, 21.9], [1.37, 8.96, 22.1], [5.91, 8.96, 22.1], [3.64, 7.26, 22.31], [1.44, 3.19, 23.24], [5.83, 3.23, 23.27], [3.6, 4.74, 23.3], [0.03, 9.77, 23.27], [5.8, 6.31, 23.35], [1.4, 6.17, 23.26], [3.6, 2.21, 24.29], [5.89, 0.49, 24.42], [1.35, 0.54, 24.52], [0.25, 8.32, 24.62], [7.28, 6.36, 24.65], [5.42, 2.34, 25.0], [1.74, 2.39, 25.03], [3.81, 8.4, 25.33], [3.47, 6.44, 25.52], [4.95, 4.18, 25.58], [2.17, 4.26, 25.46], [7.2, 2.47, 25.79], [5.47, 8.26, 26.26], [2.89, 9.18, 27.03], [7.02, 9.78, 26.65], [3.54, 4.91, 26.77], [2.2, 1.87, 26.87], [5.03, 1.31, 26.73], [4.41, 6.47, 28.89], [0.44, 5.39, 28.62], [5.72, 3.61, 28.98], [3.5, 0.84, 27.89], [1.4, 7.17, 28.07], [6.01, 8.74, 28.81], [6.35, 6.78, 40.77], [6.35, 4.27, 40.74], [5.13, 5.11, 38.64], [0.27, 5.94, 38.67], [6.35, 6.78, 36.55], [6.34, 4.27, 36.53], [5.14, 5.1, 34.43], [0.27, 5.95, 34.41], [6.32, 6.8, 32.23], [6.36, 4.26, 32.32], [5.04, 5.07, 30.22], [0.31, 5.99, 30.3], [6.35, 1.76, 40.77], [6.35, 9.29, 40.74], [5.13, 0.09, 38.64], [0.27, 0.93, 38.67], [6.35, 1.76, 36.55], [6.34, 9.29, 36.53], [5.13, 0.09, 34.42], [0.26, 0.93, 34.42], [6.32, 1.76, 32.29], [6.35, 9.3, 32.31], [5.21, 0.07, 30.06], [0.31, 1.05, 30.27], [1.49, 5.11, 40.77], [1.49, 2.6, 40.74], [0.27, 3.43, 38.64], [2.7, 4.27, 38.67], [1.49, 5.11, 36.55], [1.49, 2.6, 36.53], [0.28, 3.44, 34.42], [2.7, 4.27, 34.44], [1.49, 5.12, 32.3], [1.45, 2.61, 32.3], [0.13, 3.52, 30.07], [2.62, 4.17, 30.29], [1.49, 0.09, 40.77], [1.49, 7.61, 40.74], [0.27, 8.45, 38.64], [2.7, 9.29, 38.67], [1.49, 0.09, 36.55], [1.49, 7.61, 36.53], [0.27, 8.45, 34.42], [2.71, 9.28, 34.42], [1.49, 0.08, 32.33], [1.49, 7.62, 32.31], [0.34, 8.55, 30.08], [2.74, 9.24, 30.32], [3.92, 3.43, 40.77], [3.92, 0.92, 40.74], [2.7, 1.76, 38.64], [5.13, 2.6, 38.67], [3.92, 3.43, 36.55], [3.92, 0.93, 36.53], [2.7, 1.76, 34.43], [5.13, 2.59, 34.43], [3.91, 3.41, 32.33], [3.91, 0.9, 32.31], [2.71, 1.69, 30.18], [5.03, 2.52, 30.23], [3.92, 8.45, 40.77], [3.92, 5.94, 40.74], [2.7, 6.78, 38.64], [5.13, 7.61, 38.67], [3.92, 8.45, 36.55], [3.92, 5.94, 36.53], [2.7, 6.78, 34.43], [5.14, 7.61, 34.42], [3.96, 8.43, 32.28], [3.92, 5.92, 32.39], [2.83, 6.72, 30.15], [5.22, 7.61, 30.01]], "relaxed_positions_A": [[6.77, 6.85, 7.23], [1.39, 6.34, 7.51], [0.01, 2.06, 8.2], [0.04, 0.13, 8.13], [1.69, 7.93, 8.56], [6.15, 7.58, 8.31], [1.46, 2.24, 9.5], [5.78, 2.18, 9.46], [3.76, 3.84, 9.71], [0.1, 8.7, 9.43], [5.61, 5.07, 9.5], [1.35, 5.14, 9.1], [3.63, 1.2, 10.46], [5.93, 9.45, 10.6], [1.36, 9.51, 10.73], [0.04, 7.25, 10.81], [7.19, 5.26, 10.61], [5.44, 1.25, 11.2], [1.82, 1.32, 11.23], [3.64, 7.37, 11.6], [3.58, 5.37, 11.6], [4.99, 3.12, 11.78], [2.27, 3.16, 11.79], [7.26, 1.45, 11.95], [5.09, 7.43, 12.93], [2.22, 7.48, 12.96], [0.01, 8.92, 12.91], [3.64, 3.92, 12.98], [2.19, 0.46, 12.99], [5.05, 0.38, 12.93], [0.0, 6.42, 13.93], [2.27, 4.72, 14.14], [5.01, 4.72, 14.14], [3.64, 2.5, 14.34], [3.64, 0.52, 14.34], [1.82, 6.57, 14.68], [5.46, 6.57, 14.68], [0.0, 2.58, 15.02], [0.0, 0.6, 15.02], [1.37, 8.41, 15.23], [5.91, 8.41, 15.23], [3.64, 6.71, 15.43], [1.44, 2.69, 16.38], [5.85, 2.69, 16.38], [3.64, 4.2, 16.4], [0.0, 9.21, 16.4], [5.85, 5.7, 16.42], [1.44, 5.7, 16.42], [3.64, 1.68, 17.37], [5.91, 10.01, 17.57], [1.37, 10.01, 17.57], [0.0, 7.79, 17.78], [0.0, 5.81, 17.78], [5.46, 1.82, 18.12], [1.82, 1.82, 18.12], [3.64, 7.87, 18.46], [3.64, 5.89, 18.46], [5.01, 3.67, 18.66], [2.27, 3.67, 18.66], [0.0, 1.97, 18.87], [5.08, 7.98, 19.82], [2.2, 7.98, 19.82], [0.0, 9.49, 19.84], [3.64, 4.47, 19.84], [2.2, 0.96, 19.86], [5.08, 0.96, 19.86], [0.0, 6.97, 20.81], [2.27, 5.27, 21.01], [5.01, 5.27, 21.01], [3.64, 3.05, 21.22], [3.64, 1.07, 21.22], [1.82, 7.11, 21.56], [5.46, 7.11, 21.56], [0.0, 3.13, 21.9], [0.0, 1.15, 21.9], [1.37, 8.96, 22.1], [5.91, 8.96, 22.1], [3.64, 7.26, 22.31], [1.39, 3.25, 23.28], [5.81, 3.21, 23.25], [3.58, 4.73, 23.29], [0.02, 9.77, 23.26], [5.81, 6.31, 23.34], [1.41, 6.2, 23.26], [3.56, 2.23, 24.28], [5.86, 0.49, 24.39], [1.34, 0.57, 24.44], [0.27, 8.35, 24.61], [7.29, 6.39, 24.66], [5.39, 2.33, 24.98], [1.71, 2.38, 25.04], [3.86, 8.39, 25.32], [3.46, 6.44, 25.51], [4.95, 4.18, 25.55], [2.17, 4.21, 25.57], [7.15, 2.45, 25.77], [5.52, 8.2, 26.21], [2.97, 9.06, 27.16], [7.01, 9.86, 26.63], [3.59, 4.93, 26.79], [2.04, 1.58, 26.79], [4.93, 1.28, 26.68], [4.53, 6.52, 28.83], [-0.25, 5.33, 29.04], [5.71, 3.35, 28.96], [3.46, 0.9, 27.94], [1.66, 7.5, 28.05], [6.1, 8.81, 28.77], [6.44, 6.81, 40.83], [6.44, 4.3, 40.79], [5.22, 5.14, 38.7], [0.37, 5.98, 38.73], [6.44, 6.81, 36.61], [6.44, 4.3, 36.59], [5.24, 5.14, 34.46], [0.36, 5.99, 34.44], [6.42, 6.86, 32.26], [6.46, 4.33, 32.33], [5.23, 5.07, 30.1], [0.53, 6.14, 30.37], [6.44, 1.8, 40.83], [6.44, 9.32, 40.79], [5.22, 0.12, 38.7], [0.37, 0.96, 38.73], [6.44, 1.8, 36.61], [6.44, 9.32, 36.59], [5.22, 0.11, 34.47], [0.35, 0.97, 34.48], [6.4, 1.81, 32.34], [6.44, 9.35, 32.36], [5.28, 0.07, 30.11], [0.35, 1.09, 30.33], [1.58, 5.14, 40.83], [1.58, 2.63, 40.79], [0.37, 3.47, 38.7], [2.8, 4.3, 38.73], [1.58, 5.14, 36.61], [1.58, 2.63, 36.59], [0.36, 3.48, 34.45], [2.8, 4.3, 34.47], [1.61, 5.15, 32.32], [1.53, 2.65, 32.33], [0.19, 3.57, 30.09], [2.7, 4.17, 30.24], [1.58, 0.12, 40.83], [1.58, 7.65, 40.79], [0.37, 8.49, 38.7], [2.8, 9.32, 38.73], [1.58, 0.12, 36.61], [1.58, 7.65, 36.59], [0.37, 8.49, 34.46], [2.81, 9.32, 34.47], [1.57, 0.11, 32.38], [1.6, 7.66, 32.35], [0.46, 8.65, 30.08], [2.86, 9.24, 30.4], [4.01, 3.47, 40.83], [4.01, 0.96, 40.79], [2.8, 1.8, 38.7], [5.22, 2.63, 38.73], [4.01, 3.47, 36.61], [4.01, 0.96, 36.59], [2.78, 1.8, 34.46], [5.2, 2.63, 34.48], [4.0, 3.47, 32.31], [3.99, 0.93, 32.38], [2.73, 1.67, 30.23], [5.05, 2.48, 30.31], [4.01, 8.48, 40.83], [4.01, 5.97, 40.79], [2.8, 6.81, 38.7], [5.22, 7.65, 38.73], [4.01, 8.48, 36.61], [4.01, 5.98, 36.59], [2.8, 6.82, 34.46], [5.24, 7.64, 34.48], [4.06, 8.44, 32.35], [4.05, 5.94, 32.38], [2.94, 6.74, 30.13], [5.37, 7.63, 29.96]], "largest_force_eV_per_A": 0.061}, "notes_on_the_results": {"warnings": ["LaSb₅O₁₂'s bare levels, and so the dipole, are those of its partly filled plane, and may be far from a real surface's. So may the line-up, where the crystals hardly bond.", "The joined cell has rearranged, moving an atom of Sb in LaSb₅O₁₂ by 3.5 Å, and another search could end elsewhere.", "The crystals have begun to react or mix, and the values include that. These atoms have lost at least half of their shortest bonds to their own crystal, and are bonded to the other: 4 O of LaSb₅O₁₂ (from Sb to Al) and 1 Sb of LaSb₅O₁₂ (from O to Ru).", "Alone, the slab of LaSb₅O₁₂ has rearranged, moving an atom of O by 3.2 Å. Its bare levels are that slab's, and the work is measured against it.", "The method joins the film to the table's slab again only where under 0.5 J/m² of work is left, so this joined cell is the search's own, and may not be the lowest. A lower one would have a higher work, and could have another line-up and dipole.", "The comparison with measurements had each search's own bare slabs and joined cell, so it doesn't test a work that is found this way."]}, "run_times": ["structure search with the learned potential PET-MAD and D3 (180 atoms): 781 s on 16 vCPUs (AMD EPYC).", "r²SCAN+rVV10 potentials and edges of a bulk crystal in our DFT code (18 atoms): 7 s on 16 vCPUs (AMD EPYC).", "HSE06 band edges of a bulk crystal in our DFT code (18 atoms): 17 s on 16 vCPUs (AMD EPYC).", "r²SCAN+rVV10 relaxation of a slab in our DFT code, 3 runs (72 to 180 atoms): 97 to 1,066 s each on 16 vCPUs (Intel Xeon).", "r²SCAN+rVV10 single point of a slab in our DFT code (180 atoms): 231 s on 60 vCPUs (AMD EPYC).", "r²SCAN+rVV10 single point of a slab in our DFT code, 2 runs (72 to 108 atoms): 136 to 269 s each on 16 vCPUs (Intel Xeon).", "r²SCAN+rVV10 single point of the table's slab in our DFT code (108 atoms): 222 s on 16 vCPUs (Intel Xeon).", "HSE06 band edges of LaSb₅O₁₂, at listed points and over the zone, in our DFT code (18 atoms): 48 s on 16 vCPUs (Intel Xeon)."]}